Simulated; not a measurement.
{"series": "The wires of Mo3Si (A15) along [100]", "what_changes": "the diameter, and with it the cross-section's shape and any surplus element", "about": "These values are gathered from the members' own records, and the series may have further members that aren't given here. A pair of members is compared in the methods that have both. The methods disagree on it if two put it in opposite orders, each by more than any stated margin, and it's otherwise too close to tell if one is within that margin. Signs are counted likewise. A percentage is null where the mean size is within the margin. Agreement between methods doesn't show that they're right.", "quantities": [{"quantity": "the ballistic conductance per area along [100], in 1/(fΩ m²)", "methods_and_checks": [{"for": ["0.48 nm, of Mo4Si2"], "about": "Plane-wave DFT in VASP, for perfect, free-standing cuts through the crystal, relaxed in r²SCAN in their shortest repeat, and scaled to each other method's lattice. PBEsol+SOC has spin–orbit coupling. Sizes are nominal. The ballistic conductance counts the open channels at 300 K, and isn't a resistivity. It hasn't been checked against measurements."}, {"for": ["0.55 nm, of Mo6Si2", "0.78 nm, of Mo12Si4", "0.96 nm, of Mo18Si6"], "about": "Plane-wave DFT in VASP, for perfect, free-standing cuts through the crystal, relaxed in r²SCAN in their shortest repeat, and scaled to each other method's lattice. Sizes are nominal. The ballistic conductance counts the open channels at 300 K, and isn't a resistivity. It hasn't been checked against measurements."}], "members": [{"member": "0.48 nm, of Mo4Si2", "note": "In r²SCAN, PBEsol, RPBE and PBEsol+SOC it has a gap, so only thermal carriers conduct, and their number is very unsure, as these functionals usually underestimate gaps. The work function is then counted from within that gap.", "r²SCAN": 0.006, "PBEsol": 0.0161, "RPBE": 0.0136, "PBEsol+SOC": 0.0187}, {"member": "0.55 nm, of Mo6Si2", "note": "It has moments in r²SCAN, unlike the bulk in these runs. r²SCAN tends to overestimate a metal's moments, so they may be too large or spurious. In PBEsol the conductance changes by over half within 0.1 eV of the chemical potential, so a small error in the levels would move it much.", "r²SCAN": 0.535, "PBEsol": 0.667, "RPBE": 0.659}, {"member": "0.78 nm, of Mo12Si4", "note": "It has moments in r²SCAN, unlike the bulk in these runs. r²SCAN tends to overestimate a metal's moments, so they may be too large or spurious.", "r²SCAN": 0.773, "PBEsol": 1.09, "RPBE": 0.87}, {"member": "0.96 nm, of Mo18Si6", "note": "It has moments in r²SCAN, unlike the bulk in these runs. r²SCAN tends to overestimate a metal's moments, so they may be too large or spurious.", "r²SCAN": 0.635, "PBEsol": 0.79, "RPBE": 0.691}], "agreement": {"margin": 0.02, "all methods": {"on_each_member's_sign": {"agree": 3, "disagree": 0, "too_close_to_tell": 1}, "on_each_pair's_order": {"agree": 6, "disagree": 0}}, "PBEsol against r²SCAN": {"on_each_member's_sign": {"agree": 3, "disagree": 0, "too_close_to_tell": 1}, "on_each_pair's_order": {"agree": 6, "disagree": 0}, "mean_difference": 0.154, "mean_absolute_difference_as_percent_of_the_mean_size": 31.5, "mean_absolute_difference_in_changes_between_members_as_percent_of_their_mean_size": 39.3}, "RPBE against r²SCAN": {"on_each_member's_sign": {"agree": 3, "disagree": 0, "too_close_to_tell": 1}, "on_each_pair's_order": {"agree": 6, "disagree": 0}, "mean_difference": 0.0711, "mean_absolute_difference_as_percent_of_the_mean_size": 14.6, "mean_absolute_difference_in_changes_between_members_as_percent_of_their_mean_size": 16.3}}}, {"quantity": "the excess energy over the bulk and any surplus element, for the nominal surface, in J/m²", "methods_and_checks": [{"for": ["0.48 nm, of Mo4Si2"], "about": "Plane-wave DFT in VASP, for perfect, free-standing cuts through the crystal, relaxed in r²SCAN in their shortest repeat, and scaled to each other method's lattice. PBEsol+SOC has spin–orbit coupling. Sizes are nominal. The ballistic conductance counts the open channels at 300 K, and isn't a resistivity. It hasn't been checked against measurements."}, {"for": ["0.55 nm, of Mo6Si2", "0.78 nm, of Mo12Si4", "0.96 nm, of Mo18Si6"], "about": "Plane-wave DFT in VASP, for perfect, free-standing cuts through the crystal, relaxed in r²SCAN in their shortest repeat, and scaled to each other method's lattice. Sizes are nominal. The ballistic conductance counts the open channels at 300 K, and isn't a resistivity. It hasn't been checked against measurements."}], "members": [{"member": "0.48 nm, of Mo4Si2", "note": "In r²SCAN, PBEsol, RPBE and PBEsol+SOC it has a gap, so only thermal carriers conduct, and their number is very unsure, as these functionals usually underestimate gaps. The work function is then counted from within that gap.", "r²SCAN": 2.38, "PBEsol": 2.55, "RPBE": 2.01}, {"member": "0.55 nm, of Mo6Si2", "note": "It has moments in r²SCAN, unlike the bulk in these runs. r²SCAN tends to overestimate a metal's moments, so they may be too large or spurious. In PBEsol the conductance changes by over half within 0.1 eV of the chemical potential, so a small error in the levels would move it much.", "r²SCAN": 2.87, "PBEsol": 3.08, "RPBE": 2.49}, {"member": "0.78 nm, of Mo12Si4", "note": "It has moments in r²SCAN, unlike the bulk in these runs. r²SCAN tends to overestimate a metal's moments, so they may be too large or spurious.", "r²SCAN": 3.12, "PBEsol": 3.3, "RPBE": 2.73}, {"member": "0.96 nm, of Mo18Si6", "note": "It has moments in r²SCAN, unlike the bulk in these runs. r²SCAN tends to overestimate a metal's moments, so they may be too large or spurious.", "r²SCAN": 3.05, "PBEsol": 3.23, "RPBE": 2.66}], "agreement": {"margin": 0.03, "all methods": {"on_each_member's_sign": {"agree": 4, "disagree": 0}, "on_each_pair's_order": {"agree": 6, "disagree": 0}}, "PBEsol against r²SCAN": {"on_each_member's_sign": {"agree": 4, "disagree": 0}, "on_each_pair's_order": {"agree": 6, "disagree": 0}, "mean_difference": 0.185, "mean_absolute_difference_as_percent_of_the_mean_size": 6.5, "mean_absolute_difference_in_changes_between_members_as_percent_of_their_mean_size": 5.0}, "RPBE against r²SCAN": {"on_each_member's_sign": {"agree": 4, "disagree": 0}, "on_each_pair's_order": {"agree": 6, "disagree": 0}, "mean_difference": -0.382, "mean_absolute_difference_as_percent_of_the_mean_size": 13.4, "mean_absolute_difference_in_changes_between_members_as_percent_of_their_mean_size": 2.9}}}]}